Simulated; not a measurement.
{"formula": "GdBi3V4O16", "space_group": "C222", "property": "magnetic ground state among collinear orders", "method": {"name": "r²SCAN", "program": "dft", "known_error": "On compounds whose moments are Gd's in our tests, it told rightly whether a magnet has a net moment or is an antiferromagnet in 74 of 88, and gave a net moment to 14 of the 68 antiferromagnets. Its competing phases and elements may have used any of our builds. Put on one zero, their energies agreed within 0.13 meV per atom in nine of ten, but about one magnetic run in fifty ended in another state."}, "notes": ["The moments are spins alone, and a site's is that within a sphere whose radius is about 0.4 of its atom's shortest bond.", "The values with spin–orbit coupling rest on a further run, with no atom moved and the spins started along c. All the others leave it out.", "With spin–orbit coupling a gap in r²SCAN is usually too narrow, so it needn't be nearer the real one than the gap without."], "caution": "Some of these results are doubtful; see the notes after them.", "values": {"magnetic_order": "ferromagnetic", "kind_of_order_is_decided_in_this_method": false, "net_moment_μB_per_formula_unit": 7.0, "magnetisation_T": 0.24, "site_moments_μB": {"Gd": 6.88}, "with_spin_orbit": {"sizes_of_spin_moments_μB": {"Gd": 6.86}, "net_spin_moment_μB_per_formula_unit": 6.97}, "without_it_on_the_same_k_points": {"sizes_of_spin_moments_μB": {"Gd": 6.88}, "net_spin_moment_μB_per_formula_unit": 7.0}, "list_of_orders": [{"order": "parallel spins", "energy_meV_per_magnetic_atom": 0}, {"order": "spins opposed in half of the Gd–Gd pairs at 6.07 Å and all at 10.30 Å", "energy_meV_per_magnetic_atom": 0.0}, {"order": "spins opposed in half of the Gd–Gd pairs at 6.07 Å and none at 10.30 Å", "energy_meV_per_magnetic_atom": 0.0}, {"order": "spins opposed in none of the Gd–Gd pairs at 6.07 Å and all at 10.30 Å", "energy_meV_per_magnetic_atom": 0.0}, {"order": "spins opposed in all of the Gd–Gd pairs at 6.07 Å and all at 10.30 Å", "energy_meV_per_magnetic_atom": 0.1}]}, "structure": {"cell": {"a": 6.415, "b": 10.296, "c": 10.304}, "sites": [["Gd", "2a", 0, 0, 0], ["Bi", "2c", 0.5, 0, 0.5], ["Bi", "4k", 0.25, 0.25, 0.2486], ["V", "2b", 0, 0.5, 0], ["V", "2d", 0, 0, 0.5], ["V", "4k", 0.25, 0.25, 0.7529], ["O", "8l", 0.081, 0.1585, 0.8435], ["O", "8l", 0.081, 0.3407, 0.6616], ["O", "8l", 0.1696, 0.0908, 0.4093], ["O", "8l", 0.1722, 0.4103, 0.0897]], "relaxed_in": "r²SCAN", "starting_structure": "a guess, made by putting other elements into another crystal's structure, and relaxing or resizing it with learned potentials"}, "ground_state": {"method": "r²SCAN", "program": "dft", "energy_above_hull_meV_per_atom": 2}, "notes_on_the_results": {"notes": ["By their coarse meshes of k-points, the list's energies can be several meV off.", "The lowest orders that were compared lie within 1 meV per magnetic atom of each other, so in this method the crystal would order only below about 10 K, if at all, unless other pairs of spins couple more strongly.", "The magnetic order is undecided, since the lowest states are too close to rank with confidence. One of them has opposed spins and no net moment, and the values are for another.", "This is the lowest state found from six collinear starts. The list's distances and energies, per Gd, are from rougher runs with fewer k-points, on the structure relaxed from parallel spins. With the full k-points, and relaxed only where that promised a gain, the best other state lies within 0.1 meV per Gd of it. The list leaves out further states, from +0.1 up.", "Without spin–orbit coupling, a wide gap in r²SCAN of an oxide of Bi is typically within about 10% of the measured edge of absorption."]}}